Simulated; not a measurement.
{"formula": "CaP2", "space_group": "P2_1/c", "property": "infrared spectrum", "method": {"name": "r²SCAN, from the harmonic vibrations at Γ and the Born charges", "program": "dft", "known_error": "In our tests of r²SCAN on 200 measured infrared and Raman lines of 41 crystals, half of the frequencies were within 1.6% and nine in ten within 7%, soft ones worst, but no intensity was compared with a measurement."}, "notes": ["By symmetry, the optical modes are 12Ag + 12Bg, seen in Raman spectra alone; and 14Au + 13Bu, seen in infrared spectra alone.", "Only a few kinds of bond are examined in naming a mode's motion, so it may also stretch others.", "The lines are at their harmonic, transverse frequencies. Stability away from Γ wasn't calculated. Intensities are areas, averaged over directions and for a mole of the formula as it's written. A relative one has the largest as 100, and is null where symmetry forbids the line. Brackets give the direction of the field that is absorbed. Only the main shares of the kinetic energy are given."], "caution": "The crystal's structure or ground state is in some doubt; see the notes after the results.", "values": {"infrared_active_lines": 27, "strongest_line_cm-1": 209, "its_intensity_km_per_mol": 271, "total_intensity_km_per_mol": 872, "highest_polar_longitudinal_frequency_cm-1": 439, "lines": [{"frequency_cm-1": 63, "symmetry": "Au (∥ b)", "relative_intensity": 2, "raman_active": false, "kinetic_energy": "P 65%, Ca 35%"}, {"frequency_cm-1": 67, "symmetry": "Ag", "relative_intensity": null, "raman_active": true, "kinetic_energy": "Ca 69%, P 31%"}, {"frequency_cm-1": 77, "symmetry": "Ag", "relative_intensity": null, "raman_active": true, "kinetic_energy": "P 70%, Ca 30%"}, {"frequency_cm-1": 82, "symmetry": "Bu (⊥ b)", "relative_intensity": 6, "raman_active": false, "kinetic_energy": "Ca 66%, P 34%"}, {"frequency_cm-1": 90, "symmetry": "Bg", "relative_intensity": null, "raman_active": true, "kinetic_energy": "Ca 58%, P 42%"}, {"frequency_cm-1": 91, "symmetry": "Bu (⊥ b)", "relative_intensity": 13, "raman_active": false, "kinetic_energy": "P 75%, Ca 25%"}, {"frequency_cm-1": 93, "symmetry": "Ag", "relative_intensity": null, "raman_active": true, "kinetic_energy": "P 63%, Ca 37%"}, {"frequency_cm-1": 96, "symmetry": "Au (∥ b)", "relative_intensity": 0, "raman_active": false, "kinetic_energy": "P 61%, Ca 39%"}, {"frequency_cm-1": 100, "symmetry": "Au (∥ b)", "relative_intensity": 2, "raman_active": false, "kinetic_energy": "Ca 69%, P 31%"}, {"frequency_cm-1": 110, "symmetry": "Bg", "relative_intensity": null, "raman_active": true, "kinetic_energy": "Ca 65%, P 35%"}, {"frequency_cm-1": 113, "symmetry": "Au (∥ b)", "relative_intensity": 5, "raman_active": false, "kinetic_energy": "Ca 64%, P 36%"}, {"frequency_cm-1": 121, "symmetry": "Ag", "relative_intensity": null, "raman_active": true, "kinetic_energy": "Ca 56%, P 44%"}, {"frequency_cm-1": 128, "symmetry": "Bg", "relative_intensity": null, "raman_active": true, "kinetic_energy": "P 79%, Ca 21%"}, {"frequency_cm-1": 132, "symmetry": "Bu (⊥ b)", "relative_intensity": 0, "raman_active": false, "kinetic_energy": "Ca 90%"}, {"frequency_cm-1": 137, "symmetry": "Bg", "relative_intensity": null, "raman_active": true, "kinetic_energy": "P 74%, Ca 26%"}, {"frequency_cm-1": 146, "symmetry": "Au (∥ b)", "relative_intensity": 3, "raman_active": false, "kinetic_energy": "Ca 65%, P 35%"}, {"frequency_cm-1": 158, "symmetry": "Bg", "relative_intensity": null, "raman_active": true, "kinetic_energy": "P 82%, Ca 18%"}, {"frequency_cm-1": 159, "symmetry": "Bu (⊥ b)", "relative_intensity": 5, "raman_active": false, "kinetic_energy": "Ca 75%, P 25%"}, {"frequency_cm-1": 168, "symmetry": "Ag", "relative_intensity": null, "raman_active": true, "kinetic_energy": "P 88%"}, {"frequency_cm-1": 172, "symmetry": "Bg", "relative_intensity": null, "raman_active": true, "kinetic_energy": "Ca 54%, P 46%"}, {"frequency_cm-1": 175, "symmetry": "Ag", "relative_intensity": null, "raman_active": true, "kinetic_energy": "P 67%, Ca 33%"}, {"frequency_cm-1": 181, "symmetry": "Bu (⊥ b)", "relative_intensity": 56, "raman_active": false, "kinetic_energy": "Ca 62%, P 38%"}, {"frequency_cm-1": 181, "symmetry": "Au (∥ b)", "relative_intensity": 53, "raman_active": false, "kinetic_energy": "Ca 59%, P 41%"}, {"frequency_cm-1": 183, "symmetry": "Au (∥ b)", "relative_intensity": 2, "raman_active": false, "kinetic_energy": "Ca 63%, P 37%"}, {"frequency_cm-1": 188, "symmetry": "Bu (⊥ b)", "relative_intensity": 12, "raman_active": false, "kinetic_energy": "P 79%, Ca 21%"}, {"frequency_cm-1": 202, "symmetry": "Ag", "relative_intensity": null, "raman_active": true, "kinetic_energy": "P 70%, Ca 30%"}, {"frequency_cm-1": 205, "symmetry": "Au (∥ b)", "relative_intensity": 9, "raman_active": false, "kinetic_energy": "Ca 58%, P 42%"}, {"frequency_cm-1": 208, "symmetry": "Bg", "relative_intensity": null, "raman_active": true, "kinetic_energy": "P 69%, Ca 31%"}, {"frequency_cm-1": 209, "symmetry": "Bu (⊥ b)", "relative_intensity": 100, "raman_active": false, "kinetic_energy": "Ca 58%, P 42%"}, {"frequency_cm-1": 215, "symmetry": "Au (∥ b)", "relative_intensity": 0, "raman_active": false, "kinetic_energy": "P 59%, Ca 41%"}, {"frequency_cm-1": 223, "symmetry": "Ag", "relative_intensity": null, "raman_active": true, "kinetic_energy": "P 76%, Ca 24%"}, {"frequency_cm-1": 224, "symmetry": "Bu (⊥ b)", "relative_intensity": 15, "raman_active": false, "kinetic_energy": "Ca 53%, P 47%"}, {"frequency_cm-1": 238, "symmetry": "Bu (⊥ b)", "relative_intensity": 12, "raman_active": false, "kinetic_energy": "P 58%, Ca 42%"}, {"frequency_cm-1": 240, "symmetry": "Bg", "relative_intensity": null, "raman_active": true, "kinetic_energy": "P 81%, Ca 19%"}, {"frequency_cm-1": 247, "symmetry": "Au (∥ b)", "relative_intensity": 7, "raman_active": false, "kinetic_energy": "P 73%, Ca 27%"}, {"frequency_cm-1": 262, "symmetry": "Bg", "relative_intensity": null, "raman_active": true, "kinetic_energy": "P 93%"}, {"frequency_cm-1": 268, "symmetry": "Ag", "relative_intensity": null, "raman_active": true, "kinetic_energy": "P 90%"}, {"frequency_cm-1": 282, "symmetry": "Bu (⊥ b)", "relative_intensity": 0, "raman_active": false, "kinetic_energy": "P 76%, Ca 24%"}, {"frequency_cm-1": 283, "symmetry": "Au (∥ b)", "relative_intensity": 2, "raman_active": false, "kinetic_energy": "P 64%, Ca 36%"}, {"frequency_cm-1": 412, "symmetry": "Bg", "relative_intensity": null, "raman_active": true, "kinetic_energy": "P 100%", "motion": "stretches P–P"}, {"frequency_cm-1": 413, "symmetry": "Ag", "relative_intensity": null, "raman_active": true, "kinetic_energy": "P 100%", "motion": "stretches P–P"}, {"frequency_cm-1": 413, "symmetry": "Au (∥ b)", "relative_intensity": 10, "raman_active": false, "kinetic_energy": "P 97%", "motion": "stretches P–P"}, {"frequency_cm-1": 417, "symmetry": "Bu (⊥ b)", "relative_intensity": 0, "raman_active": false, "kinetic_energy": "P 96%", "motion": "stretches P–P"}, {"frequency_cm-1": 423, "symmetry": "Ag", "relative_intensity": null, "raman_active": true, "kinetic_energy": "P 100%", "motion": "stretches P–P"}, {"frequency_cm-1": 424, "symmetry": "Bu (⊥ b)", "relative_intensity": 0, "raman_active": false, "kinetic_energy": "P 99%", "motion": "stretches P–P"}, {"frequency_cm-1": 429, "symmetry": "Bg", "relative_intensity": null, "raman_active": true, "kinetic_energy": "P 100%", "motion": "stretches P–P"}, {"frequency_cm-1": 429, "symmetry": "Au (∥ b)", "relative_intensity": 3, "raman_active": false, "kinetic_energy": "P 99%", "motion": "stretches P–P"}, {"frequency_cm-1": 436, "symmetry": "Ag", "relative_intensity": null, "raman_active": true, "kinetic_energy": "P 100%", "motion": "stretches P–P"}, {"frequency_cm-1": 437, "symmetry": "Au (∥ b)", "relative_intensity": 0, "raman_active": false, "kinetic_energy": "P 98%", "motion": "stretches P–P"}, {"frequency_cm-1": 438, "symmetry": "Bg", "relative_intensity": null, "raman_active": true, "kinetic_energy": "P 100%", "motion": "stretches P–P"}, {"frequency_cm-1": 439, "symmetry": "Bu (⊥ b)", "relative_intensity": 2, "raman_active": false, "kinetic_energy": "P 99%", "motion": "stretches P–P"}]}, "structure": {"cell": {"a": 5.895, "b": 11.537, "c": 7.35, "beta": 127.43}, "sites": [["Ca", "2a", 0, 0, 0], ["Ca", "4e", 0.3135, 0.1687, 0.6988], ["P", "4e", 0.1413, 0.6832, 0.3182], ["P", "4e", 0.2575, 0.6336, 0.9072], ["P", "4e", 0.4306, 0.5973, 0.2666]], "relaxed_in": "r²SCAN", "starting_structure": "a guess, made by putting other elements into another crystal's structure, and relaxing or resizing it with learned potentials"}, "ground_state": {"method": "r²SCAN", "program": "dft", "energy_above_hull_meV_per_atom": 45, "magnetic_order": "none"}, "notes_on_the_results": {"notes": ["The Born charges, as means over directions and each element's atoms, are 2.59 for Ca and −1.30 for P. A line's dipole needn't follow from the mean Born charges, since their principal values run from 2.00 to 3.07 for Ca and from −1.91 to −0.54 for P.", "The remaining notes are on the crystal's structure and ground state.", "Learned potentials relaxed some other structures of this formula and put them higher, and DFT didn't calculate them, so one may still be lower.", "At its size, the gap in r²SCAN is typically 20 to 40% too narrow, by our tests, and can be under half the real one."]}, "run_times": {"this_property": ["r²SCAN DFPT Γ-point phonons, permittivity and Born charges with their ground state (18 atoms, 60 k-points, further k-points of its own for the field's response): 2.5 min on 16 vCPUs (Intel Xeon)."]}}